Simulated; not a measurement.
{"reaction": "Pt(CH3)3Cp + SiF2 → Pt(SiF2CH3)(CH3)2Cp", "what": "Insertion in the gas: SiF2 inserts into the Pt–CH3 bond.", "abbreviations": {"Cp": "cyclopentadienyl, C5H5"}, "about": "One reaction of two uncharged molecules in the gas. The first is a precursor for atomic layer or chemical vapour deposition, a fragment of one or the product of its earlier exchanges, and the other a co-reactant, etchant, by-product or radical that it may meet. Such reactions run where doses overlap, and are only analogues of those on a surface. The reaction was listed by rule, so the same pair may react faster in another way, and its molecules may never have been made. Each is taken as a monomer, though some, such as BH3 and many of Al's, dimerise. Formulas show which atoms are joined, and no multiple bonds.", "method": {"program": "PySCF 2.15.1, in Gaussian basis sets with density fitting. Elements beyond Kr have scalar-relativistic core potentials, and lighter ones no relativity.", "search": "The learned potential OrbMol-v2 searched each molecule's shapes, conformers and spins. It sought the path from random guesses with the bonds half made, and by drawing the free molecules together, and followed each saddle down on both sides. Isomers of one complex are taken to interconvert freely.", "structures": "The lowest few forms of each molecule and the lowest path's saddles were relaxed in ωB97X-D3(BJ), in def2-TZVP with def2-SVP on C and H. So were that path's intermediates, and the reactants' complex and the deepest one where the potential binds them by over 34 kJ/mol, in one whole spin. That functional also gave the harmonic vibrations (by finite differences), the dipoles, the Mayer bond orders and the Hirshfeld charges, whose free atoms are spherical, spin-restricted Hartree–Fock ones.", "energies": "Single points on those structures in def2-TZVPD, with no counterpoise correction. ωB97M-V is the main method, and each molecule has the spin that is lowest in it. Open shells are unrestricted, and so is a singlet saddle, pair's complex or molecule with a partly filled d shell, where ωB97X-D3(BJ) finds that lower. Those states were tested for stability only in that functional, from which the others start. The d⁰ molecules of Cr, Ru and Os were tested too, unless a doubt says otherwise, but are taken as open shells only where all four functionals prefer that by 8 kJ/mol or more, since exact exchange favours it. Other singlet molecules are restricted and untested. r²SCAN has no exact exchange, and usually puts barriers too low. Spin–orbit coupling is left out, but for the levels of free O, OH and halogen atoms, which are from separate first-order PBE0 runs in our DFT code.", "thermal_terms": "Ideal gases at 1 bar, of rigid rotors with unscaled harmonic vibrations, each in one conformer. The entropy of modes under about 100 cm⁻¹ is damped by Grimme's formula. All the methods share these terms.", "rates": "Transition-state theory from the free reactants over each saddle, with Eckart's tunnelling. That is in series with their meeting, as hard spheres 5 Å across, and with the products' parting, by detailed balance with such a meeting (or for a single product, with its falling apart at kT/h). They're forward rates, in the limit of high pressure, with any complex in a steady state. An error of 10 kJ/mol changes one eightfold at 300 °C. The shared entropies' error can be tenfold too, and isn't in the spread."}, "known_errors": ["Against measurements on small molecules, ωB97M-V missed three of our five marks. Its reaction enthalpies are off by 7 kJ/mol on average (8%) in 27 cases with no transition metal, which passed, and by 20 (24%) in 14 with one, which missed. Its 16 rates of abstraction are off threefold on average, which passed. Its 12 other rates are off twentyfold, and their changes between like cases by 106%, which missed. The worst are its only two of transition metals: Ti(NMe2)4 with NH3 is ten million times too slow, for no known reason, and Fe(CO)4 with H2, which changes spin, 20,000 times too fast. Its 20 activation energies are off by 7 kJ/mol (42%), which missed. In that order CCSD(T), which lacks that Ti case, is off by 6%, 16%, elevenfold, eightfold and 21%. Four more cases have no calculated rate. Nearly all the rates are of silanes and germanes, and none is of Mo, W, Ru, Rh or Ir, nor of an exchange between centres, a silylation, an addition to an oxo or a transfer of O.", "In 47 random cases with a rate, most of them small, a separate search from other random starts gave one over ten times higher in 1 (2%), by 300,000 times, and over ten times lower in 2.", "DFT refines only the potential's lowest saddle for a stage, unless that fails. "], "molecules": {"Pt(CH3)3Cp": {"spin": "singlet", "reacting_bonds": ["Pt–C 2.05 Å, order 0.94"], "charges_e": ["Pt +0.49"], "dipole_D": 1.34, "symmetry_number": 1}, "SiF2": {"spin": "singlet", "dipole_D": 1.09, "symmetry_number": 2}, "Pt(SiF2CH3)(CH3)2Cp": {"spin": "singlet", "reacting_bonds": ["Pt–Si 2.25 Å, order 0.95", "Si–C 1.85 Å, order 1.13"], "charges_e": ["Pt +0.40", "Si +0.36"], "dipole_D": 3.46, "symmetry_number": 1}}, "the_parted_bond_in_the_product": "Pt–C 3.45 Å, order 0.00", "reaction_enthalpy_at_298_K_kJ_mol": {"ωB97M-V": -279.8, "PW6B95-D3(BJ)": -284.1, "PBE0-D3(BJ)": -297.6, "r²SCAN-D4": -304.4, "range": "24.6 kJ/mol, 8% of their mean size", "signs": "agree"}, "of_which_zero_point_kJ_mol": 8.2, "reaction_entropy_at_298_K_J_mol_K": -185.2, "ωB97M-V_reaction_free_energy_at_1_bar_kJ_mol": {"100 °C": -210.5, "200 °C": -191.9, "300 °C": -173.6, "400 °C": -155.4}, "paths": [{"whole_spin": "singlet", "tries": 224, "path": "The lowest found. A lower one may exist.", "stages": [{"saddle_between": "the reactants' complex and the product, by descents in DFT", "imaginary_mode_cm-1": "127i", "enthalpy_over_the_free_reactants_at_298_K_kJ_mol": {"ωB97M-V": 98.2, "PW6B95-D3(BJ)": 82.1, "PBE0-D3(BJ)": 57.3, "r²SCAN-D4": 27.9, "range": "70.3 kJ/mol, 106% of their mean size", "signs": "agree"}, "of_which_zero_point_kJ_mol": 1.0, "entropy_at_298_K_J_mol_K": -181.9, "parting": ["Pt–C 2.23 Å, order 0.62"], "forming": ["Pt–Si 2.23 Å, order 1.06", "Si–C 2.43 Å, order 0.40"], "charge_on_the_first_reactants_atoms_e": 0.06, "spin_on_them": 0.57, "structure_Å": "Pt 0.00 0.00 0.00; C -0.46 1.98 0.90; H -1.12 2.67 0.34; H -1.09 1.55 1.70; H 0.34 2.56 1.36; C -0.09 -1.94 -0.82; H 0.86 -2.27 -1.25; H -0.36 -2.65 -0.02; H -0.86 -2.01 -1.60; C -1.93 0.09 -0.74; H -1.97 -0.09 -1.82; H -2.40 1.06 -0.54; H -2.51 -0.70 -0.24; C 1.89 -2.12 1.34; H 2.12 -3.10 0.92; C 2.13 -0.84 0.66; H 2.78 -0.71 -0.21; C 1.71 0.17 1.52; H 2.03 1.21 1.49; C 1.14 -0.48 2.71; H 0.69 0.05 3.55; C 1.28 -1.87 2.57; H 0.92 -2.62 3.27; F -0.45 2.64 -2.05; Si 0.60 1.73 -1.27; F 1.76 2.76 -0.84"}]}], "rates": {"°C": [100, 200, 300, 400], "log10_rate_constant_cm3_per_molecule_and_s": {"ωB97M-V": [-29.7, -26.5, -24.5, -23.0], "PW6B95-D3(BJ)": [-27.4, -24.8, -23.0, -21.7], "PBE0-D3(BJ)": [-23.9, -22.0, -20.7, -19.8], "r²SCAN-D4": [-19.8, -18.8, -18.1, -17.5], "range": [9.9, 7.7, 6.4, 5.5]}, "ωB97M-V_log10_chance_per_collision": [-20.1, -17.1, -15.0, -13.6], "ωB97M-V_limited_at_300_°C_by": "a saddle", "ωB97M-V_tunnelling_factor_at_the_highest_saddle": [1.0, 1.0, 1.0, 1.0]}, "doubts": ["A single product has to lose its energy in collisions, so at a reactor's low pressure the rate can be far lower, or the product may fall apart in another way.", "Some of these results are doubtful; see the notes after them."], "notes_on_the_results": {"doubts": ["The singlet saddle mixes spins (⟨S²⟩ is 0.97 in ωB97M-V, for 0), so one determinant describes it poorly, and nothing was projected out."]}, "run_times": ["search over shapes, conformers and spins, with the learned potential OrbMol-v2, 2 runs (3 to 23 atoms): 10 to 211 s each on 4 vCPUs (AMD EPYC).", "ωB97X-D3(BJ) relaxations and vibrations, and single points in four functionals, in PySCF (23 atoms): 1,538 s on 8 vCPUs (AMD EPYC).", "ωB97X-D3(BJ) relaxations and vibrations, and single points in four functionals, in PySCF (3 atoms): 40 s on 4 vCPUs (AMD EPYC).", "search over shapes, conformers and spins, with the learned potential OrbMol-v2 (26 atoms): 223 s on 16 vCPUs (AMD EPYC).", "ωB97X-D3(BJ) relaxations and vibrations, and single points in four functionals, in PySCF (26 atoms): 2,874 s on 16 vCPUs (AMD EPYC).", "search for a reaction's path, with the learned potential OrbMol-v2, 2 runs (26 atoms): 2,067 to 3,716 s each on 16 vCPUs (AMD EPYC).", "ωB97X-D3(BJ) saddle search and vibrations, and single points in four functionals, in PySCF (26 atoms): 12,676 s on 16 vCPUs (AMD EPYC)."]}